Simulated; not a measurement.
{"subject": "a clean grain boundary", "material": "Si (diamond)", "boundary": "Σ77 (8-23)[11-2] symmetric tilt boundary", "method": "Plane-wave PAW DFT in our DFT code, at 0 K, without vibrations or spin–orbit coupling. The cell is a periodic bicrystal of 204 atoms, with two equivalent boundaries about 16 Å apart. r²SCAN relaxed its atoms (to 0.01 eV/Å, from a shaken start in place of the program's test for saddles) and its third vector, with the other two held at r²SCAN's bulk lattice. The boundary's energy is the bicrystal's excess over the perfect crystal, on the same k-points in the plane. The work of separation is the energy to part one boundary into two faces in the same repeat, so it has no plastic work and no larger reconstruction. The faces are as the cut leaves them, and may keep part of the boundary. r²SCAN relaxed the faces on a coarser mesh, and their energy is on the bicrystal's. The values in HSE06 and PBEsol are single points on r²SCAN's structures, scaled evenly to each method's own bulk volume. The bicrystal's mesh has 3 k-points, a Gaussian smearing of 0.01 eV is extrapolated to none, and the smooth cutoff's middle is 450 eV in r²SCAN, 300 eV in HSE06 and 450 eV in PBEsol. The search for lower electronic states was on for these energies.", "search": "Potentials only proposed the structures. 8,236 trials, many with annealing, varied the grains' slide and the boundary's number of atoms, in one coincidence cell alone. Most ran on Tersoff's and Kumagai's potentials for silicon, scaled to this lattice, and the learned potential PET-MAD ranked the best. The first two searches, which were independent, ended on the same energy. r²SCAN relaxed 3 candidates, and this is the lowest that ended soundly, or the simplest within 0.003 J/m² plus 0.7% of it. The cut is the weakest that the potential found among 126 flat and wavy ones, with the two weakest compared in r²SCAN.", "lab_check": "Our energies of semiconductors' boundaries have no lab check, as we found no usable measurement in Si or Ge.", "our_tests": "These are of samples from all our crystals. Of 62 boundaries searched again, about three times as long and from other seeds, 4 fell by 3 to 5% in energy and no other by over 1%. In 30, grains 1.7 times as thick changed the energy by 1.3% on average (at most 6.5%), and the excess volume by 0.03 Å (10% of its mean). Relaxing 13 again, with no symmetry and the program's own tolerances and test for saddles, left 12 within 0.5%, while one grain of the other transformed. On six, VASP's r²SCAN was within 3% of our DFT code's in the work of separation, and in the energy within 4%, or 0.003 J/m² for a twin of 0.02.", "doubts": ["Its work of separation is an upper bound, as a larger repeat or a further search may find a weaker cut."], "geometry": {"relation": "The upper grain is the lower one turned by 180° about the boundary's normal.", "disorientation_deg": 48.5, "lower_grain's_directions": {"x": "[11-2]", "y": "[1 19 10]"}, "r²SCAN_lattice_constants_A": [5.444, 5.444, 5.444], "in_series": ["symmetric tilt about [11-2], at 72.6° (the tilt angle, which is 0° on (1-10))"]}, "boundary_energy_J_m2": {"r²SCAN": 0.787, "HSE06": 0.777, "PBEsol": 0.676}, "work_of_separation_J_m2": {"r²SCAN": 2.3, "HSE06": 2.3, "PBEsol": 2.19}, "agreement": "The methods agree on the sign of the boundary's energy, and span 14% of r²SCAN's value. The methods agree on the sign of the work of separation, and span 5% of r²SCAN's value.", "r²SCAN_plain_faces": {"about": "r²SCAN relaxed the perfect crystal's slab, 14 Å thick or more and in its smallest repeat, at the flat cut on this plane that the potential found weakest. Where the grains' planes differ, it's the mean of their two slabs. The work to those faces is the work of that cleaving less the boundary's energy.", "work_of_cleaving_the_perfect_crystal_J_m2": 3.12, "work_of_separation_to_those_faces_J_m2": 2.33}, "r²SCAN_form": {"about": "A bond joins atoms within 2.95 Å. An atom is disturbed if its nearest shells, of twelve or more atoms, lie, as a root mean square, over a tenth of the shortest bond from their places in either grain. A hole's radius is the distance from its middle to the nearest nucleus. Counts are for one boundary.", "excess_volume_A3_per_A2": 0.25, "repeat_in_coincidence_cells": 1, "repeat's_area_A2": 130.0, "the_boundary's_plane_is": "no mirror or glide plane", "disturbed_atoms_per_nm2": 42.3, "net_bonds_missing_per_nm2": 0.0, "bonds_cut_in_separation_per_nm2": 9.2, "shortest_distances_A": {"bicrystal": {"Si–Si": 2.28}, "bulk": {"Si–Si": 2.36}}, "roomiest_hole's_radius_A": {"bicrystal": 2.77, "bulk": 2.36}}, "r²SCAN_sites": {"about": "The 12 most disturbed of the boundary's unlike sites, and then the bulk's.", "columns": ["element", "height_over_the_boundary_A", "in_each_repeat", "bonds", "shortest_bond_A", "mean_bond_A", "voronoi_volume_A3"], "rows": [["Si", 1.26, 1, 4, 2.39, 2.4, 21.9], ["Si", -0.9, 1, 4, 2.34, 2.35, 20.5], ["Si", 1.18, 1, 4, 2.34, 2.37, 21.5], ["Si", 0.27, 1, 4, 2.33, 2.37, 21.0], ["Si", -1.62, 1, 4, 2.4, 2.42, 22.0], ["Si", 0.29, 1, 4, 2.4, 2.45, 22.6], ["Si", -0.67, 1, 4, 2.33, 2.38, 21.6], ["Si", 0.16, 1, 4, 2.28, 2.34, 19.5], ["Si", -0.05, 1, 4, 2.33, 2.33, 20.2], ["Si", -2.3, 1, 4, 2.3, 2.35, 20.3], ["Si", 0.55, 1, 4, 2.35, 2.37, 22.7], ["Si", -0.88, 1, 4, 2.32, 2.38, 21.2], ["Si", "bulk", null, 4, 2.36, 2.36, 20.2]]}, "band_edges_eV": {"about": "The bicrystal's levels are of its sampled k-points alone, which can miss their extremes by tenths of an eV, and a level within about 0.05 eV of an edge can't be told from it. The grains' edges are the perfect crystal's, aligned by the potentials at the atoms in their middles, and where the grains differ, the edge nearer to midgap is taken, and their offset alone narrows the cell's gap. A level beyond its edge, or a gap wider than the crystal's, comes from that sampling or the thin grains, and means only that no level was found in the gap there.", "r²SCAN": {"gap": 1.21, "the_perfect_crystal's_gap": 0.8, "highest_filled_level_over_the_valence_edge": -0.14, "lowest_empty_level_over_the_conduction_edge": 0.27}, "HSE06": {"gap": 1.58, "the_perfect_crystal's_gap": 1.14, "highest_filled_level_over_the_valence_edge": -0.13, "lowest_empty_level_over_the_conduction_edge": 0.31}, "PBEsol": {"gap": 0.92, "the_perfect_crystal's_gap": 0.5, "highest_filled_level_over_the_valence_edge": -0.14, "lowest_empty_level_over_the_conduction_edge": 0.29}}, "r²SCAN_other_forms": [{"repeat_in_coincidence_cells": 1, "boundary_energy_J_m2": 0.82, "excess_volume_A3_per_A2": 0.23}, {"repeat_in_coincidence_cells": 1, "boundary_energy_J_m2": 0.852, "excess_volume_A3_per_A2": 0.21}], "r²SCAN_structure": {"about": "The relaxed bicrystal, in Cartesian Å. One boundary lies at z = 16.07, and the other at about 0.", "cell": [[6.668, 0.0, 0.0], [-2.223, 19.503, 0.0], [0.0, 0.0, 32.146]], "atoms": ["Si 2.57 10.19 0.16", "Si 1.79 12.47 0.27", "Si 0.24 17.55 0.29", "Si 3.88 13.51 0.55", "Si 2.63 17.32 0.58", "Si 1.80 0.44 0.77", "Si 3.85 1.48 1.17", "Si 0.41 5.28 1.18", "Si -0.19 7.62 1.26", "Si 2.77 5.34 1.37", "Si 3.76 15.57 1.74", "Si 5.02 11.88 1.84", "Si 1.72 8.91 1.92", "Si 2.84 19.19 2.10", "Si -0.68 16.32 2.18", "Si 0.56 12.50 2.24", "Si 3.83 3.49 2.43", "Si 0.56 0.34 2.74", "Si 2.96 7.16 2.85", "Si 6.04 4.13 2.94", "Si 5.15 7.75 3.27", "Si 0.51 14.55 3.35", "Si 1.61 10.72 3.39", "Si 3.86 11.32 3.77", "Si -0.59 18.07 3.79", "Si 2.76 15.07 3.83", "Si 0.54 2.35 3.98", "Si 1.67 18.70 4.12", "Si -0.52 5.96 4.42", "Si 2.76 2.96 4.46", "Si 5.05 9.58 4.79", "Si 1.73 6.60 4.82", "Si 3.85 13.32 5.01", "Si 2.79 16.95 5.24", "Si 0.54 10.23 5.38", "Si -0.58 13.97 5.39", "Si 3.88 1.15 5.49", "Si -1.68 17.59 5.79", "Si 2.81 4.83 5.91", "Si 6.09 1.83 6.00", "Si 1.69 8.42 6.36", "Si 5.03 5.46 6.42", "Si 0.52 12.22 6.60", "Si 3.91 9.06 6.80", "Si -0.56 15.81 6.83", "Si 2.75 12.82 7.04", "Si 0.54 0.06 7.09", "Si 1.66 16.46 7.25", "Si 6.12 3.68 7.48", "Si 2.77 0.66 7.53", "Si 5.04 7.29 7.89", "Si 1.68 4.34 7.91", "Si 3.88 11.04 8.12", "Si 0.59 7.91 8.40", "Si 2.75 14.72 8.42", "Si 1.66 18.38 8.60", "Si -0.57 11.67 8.61", "Si -1.67 15.28 8.82", "Si 2.79 2.57 8.95", "Si 3.86 19.07 9.09", "Si 1.71 6.11 9.47", "Si 4.99 3.20 9.51", "Si 0.57 9.89 9.72", "Si 3.95 6.77 9.91", "Si -0.59 13.55 10.00", "Si -1.69 17.25 10.06", "Si 2.78 10.56 10.15", "Si 1.62 14.23 10.45", "Si 6.08 1.42 10.57", "Si 0.51 17.86 10.59", "Si 1.65 2.08 10.94", "Si 5.04 5.00 11.07", "Si 3.96 8.77 11.15", "Si 0.63 5.54 11.52", "Si 2.75 12.48 11.55", "Si -0.51 9.40 11.78", "Si 1.57 16.16 11.81", "Si 2.74 0.28 11.89", "Si 3.84 16.71 12.00", "Si 4.98 13.05 12.03", "Si 4.86 0.91 12.54", "Si 1.76 3.71 12.66", "Si 0.63 7.55 12.76", "Si 2.86 8.28 13.11", "Si 3.97 4.45 13.16", "Si -0.51 11.36 13.21", "Si 4.93 15.05 13.23", "Si 3.83 18.59 13.31", "Si 1.69 12.12 13.63", "Si 1.43 0.08 13.77", "Si 0.34 15.84 13.86", "Si 5.10 2.58 14.23", "Si 3.89 6.54 14.36", "Si 2.91 10.25 14.42", "Si 0.83 2.31 14.45", "Si -0.51 7.03 14.75", "Si 1.55 14.15 15.01", "Si 3.64 15.20 15.17", "Si -0.44 17.73 15.20", "Si 5.05 10.82 15.24", "Si 3.82 17.57 15.40", "Si -0.42 8.98 16.02", "Si 1.88 9.31 16.23", "Si 2.66 7.03 16.34", "Si 4.21 1.95 16.37", "Si 0.57 5.99 16.62", "Si 1.81 2.19 16.65", "Si 2.65 19.06 16.85", "Si 0.59 18.02 17.24", "Si 4.03 14.22 17.25", "Si 4.64 11.88 17.34", "Si 1.67 14.16 17.44", "Si 0.68 3.93 17.81", "Si -0.57 7.62 17.91", "Si 2.73 10.60 17.99", "Si 1.61 0.31 18.18", "Si 5.12 3.18 18.25", "Si 3.89 7.01 18.32", "Si 0.62 16.02 18.50", "Si 3.89 19.16 18.81", "Si 1.49 12.34 18.92", "Si -1.60 15.37 19.02", "Si -0.71 11.76 19.35", "Si 3.94 4.96 19.42", "Si 2.84 8.78 19.46", "Si 0.59 8.18 19.84", "Si 5.03 1.44 19.86", "Si 1.69 4.43 19.90", "Si 3.91 17.16 20.05", "Si 2.77 0.80 20.20", "Si 4.96 13.54 20.50", "Si 1.68 16.54 20.54", "Si -0.60 9.93 20.86", "Si 2.72 12.90 20.90", "Si 0.60 6.18 21.08", "Si 1.66 2.55 21.32", "Si 3.90 9.27 21.45", "Si 5.03 5.54 21.46", "Si 0.56 18.35 21.57", "Si 6.13 1.92 21.86", "Si 1.63 14.67 21.98", "Si -1.64 17.68 22.07", "Si 2.76 11.08 22.44", "Si -0.58 14.04 22.50", "Si 3.92 7.29 22.67", "Si 0.54 10.44 22.87", "Si 5.01 3.70 22.90", "Si 1.69 6.68 23.11", "Si 3.91 19.45 23.16", "Si 2.78 3.05 23.33", "Si -1.68 15.82 23.55", "Si 1.67 18.84 23.61", "Si -0.59 12.21 23.96", "Si 2.76 15.17 23.98", "Si 0.57 8.46 24.19", "Si 3.86 11.59 24.48", "Si 1.70 4.78 24.49", "Si 2.79 1.12 24.68", "Si 5.02 7.83 24.68", "Si 6.12 4.22 24.89", "Si 1.65 16.94 25.02", "Si 0.59 0.44 25.17", "Si 2.73 13.39 25.54", "Si -0.55 16.31 25.58", "Si 3.88 9.61 25.79", "Si 0.50 12.73 25.98", "Si 5.03 5.95 26.08", "Si 6.14 2.26 26.13", "Si 1.66 8.95 26.22", "Si 2.83 5.27 26.52", "Si -1.64 18.08 26.64", "Si 3.93 1.64 26.66", "Si 2.79 17.42 27.01", "Si -0.59 14.50 27.14", "Si 0.49 10.73 27.22", "Si 3.81 13.96 27.60", "Si 1.69 7.02 27.63", "Si 4.96 10.10 27.85", "Si 2.88 3.35 27.88", "Si 1.71 19.22 27.97", "Si 0.61 2.79 28.07", "Si -0.54 6.45 28.10", "Si -0.42 18.59 28.61", "Si 2.68 15.79 28.73", "Si 3.82 11.96 28.83", "Si 1.58 11.23 29.19", "Si 0.47 15.05 29.24", "Si 4.95 8.14 29.28", "Si -0.48 4.45 29.30", "Si 0.62 0.91 29.38", "Si 2.76 7.38 29.71", "Si 3.01 19.42 29.85", "Si 4.10 3.66 29.93", "Si -0.66 16.93 30.30", "Si 0.55 12.96 30.44", "Si 1.54 9.26 30.50", "Si 3.61 17.19 30.52", "Si 4.95 12.48 30.82", "Si 2.90 5.36 31.09", "Si 0.81 4.30 31.25", "Si 4.89 1.78 31.27", "Si -0.60 8.69 31.31", "Si 0.62 1.93 31.47", "Si 4.86 10.52 32.10"]}, "run_times": ["search for the boundary's low forms, on Tersoff's potential for silicon (in LAMMPS) and the learned potential PET-MAD, 2 runs: 1,988 to 2,686 s each on 16 vCPUs (AMD EPYC).", "search for the boundary's low forms, on Kumagai's potential for silicon (in LAMMPS) and the learned potential PET-MAD, 2 runs: 2,039 to 2,727 s each on 16 vCPUs (AMD EPYC).", "r²SCAN relaxation of the bulk, in our DFT code (2 atoms): 4 s on 16 vCPUs (AMD EPYC).", "r²SCAN relaxation of one form of the boundary, with single points of it and of the perfect crystal, in our DFT code, 3 runs (200 to 204 atoms): 204 to 273 s each on 16 vCPUs (AMD EPYC 9755, Intel Xeon).", "r²SCAN single points of the bicrystal and the perfect crystal, in our DFT code, 3 runs (200 to 204 atoms): 73 to 156 s each on 32 vCPUs (AMD EPYC, AMD EPYC 9755).", "search for the weakest cut, on the learned potential PET-MAD (204 atoms): 156 s on 16 vCPUs (Intel Xeon).", "r²SCAN relaxation and single point of the cleaved cell, in our DFT code, 2 runs (204 atoms): 488 to 1,814 s each on 32 vCPUs (Intel Xeon).", "HSE06 relaxation of the bulk, in our DFT code (2 atoms): 17 s on 16 vCPUs (AMD EPYC).", "HSE06 single points of the bicrystal and the perfect crystal, in our DFT code (204 atoms): 37 s on one H100.", "HSE06 single point of the cleaved cell, in our DFT code (204 atoms): 34 s on one H100.", "PBEsol relaxation of the bulk, in our DFT code (2 atoms): 4 s on 16 vCPUs (AMD EPYC).", "PBEsol single points of the bicrystal and the perfect crystal, in our DFT code (204 atoms): 363 s on 16 vCPUs (Intel Xeon).", "PBEsol single point of the cleaved cell, in our DFT code (204 atoms): 158 s on 32 vCPUs (AMD EPYC 9755).", "search for the perfect crystal's weakest flat cut, on the learned potential PET-MAD (92 atoms): 91 s on 8 vCPUs (AMD EPYC).", "r²SCAN relaxation and single point of the cleaved cell, in our DFT code (92 atoms): 273 s on 16 vCPUs (Intel Xeon)."]}